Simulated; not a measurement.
{"formula": "Y2RuRhGe2", "space_group": "Pmc2_1", "property": "plasma frequency and Fermi velocity", "method": {"name": "r²SCAN", "program": "The DFT code and BoltzTraP2 26.3.1", "known_error": "In our tests on 28 metals, its plasma frequencies missed the measured ones by 13% in the median and were mostly too high, most of all in the magnets Fe and FeSn, at 1.7 and 2.6 times the measured."}, "notes": ["BoltzTraP2 interpolated the bands from 400 irreducible k-points. The sums over the Fermi surface are at 300 K, without spin–orbit coupling. The plasma frequency is Drude's, unscreened. All electrons are taken to have one mean free path λ, which isn't calculated. Correlations that make electrons heavier are left out."], "values": {"plasma_frequency_eV": 2.33, "rms_fermi_velocity_1e5_m_per_s": 2.86, "resistivity_times_mean_free_path_1e-16_ohm_m2": 28.0, "lowest_plasma_frequency_eV": 1.79, "highest_plasma_frequency_eV": 2.99, "resistivity_times_mean_free_path_along_best_axis_1e-16_ohm_m2": 17.1, "resistivity_times_mean_free_path_along_worst_axis_1e-16_ohm_m2": 41.1}, "structure": {"cell": {"a": 4.363, "b": 7.345, "c": 6.992}, "sites": [["Y", "2a", 0, 0.0571, 0], ["Y", "2b", 0.5, 0.4428, 0.0155], ["Ru", "2a", 0, 0.3135, 0.6623], ["Rh", "2b", 0.5, 0.185, 0.3543], ["Ge", "2a", 0, 0.3607, 0.3057], ["Ge", "2b", 0.5, 0.1482, 0.7147]], "relaxed_in": "r²SCAN", "starting_structure": "a guess, made by putting other elements into another crystal's structure, and relaxing or resizing it with learned potentials"}, "ground_state": {"method": "r²SCAN", "program": "dft", "energy_above_hull_meV_per_atom": 11, "magnetic_order": "none"}, "notes_on_the_results": {"notes": ["The plasma frequency is 2.99 eV along a, 2.03 along b and 1.79 along c, with a root mean square of 2.33. On their own k-mesh, these sums have 0.47 states per eV and atom at the Fermi level.", "The resistivity times λ is 17.1 × 10⁻¹⁶ Ω m² along a, 41.0 along c and 41.1 along b, with a harmonic mean of 28.0."]}, "run_times": {"this_property": ["r²SCAN single point with band energies, 5 runs (12 atoms, 192 k-points): from 15 s (bands at 69 k-points) to 45 s (bands at 320 k-points) on 16 vCPUs (AMD EPYC), summing to 2.5 min.", "BoltzTraP2, band interpolation and Boltzmann transport, 3 runs (12 atoms, 6 bands): from 3 s (69 irreducible k-points) to 4 s (400 irreducible k-points) on 4 vCPUs (AMD EPYC), summing to 11 s.", "Together these used 41 vCPU-minutes."]}}